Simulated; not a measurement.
{"subject": "Diffusion of Mo along the Σ9 (114)[1-10] symmetric tilt boundary of W (bcc)", "series": ["Solutes and the host's own atoms diffusing along the Σ9 (114)[1-10] symmetric tilt boundary of W (bcc), in which the moving element changes", "Diffusion of Mo along grain boundaries of W (bcc), in which the boundary changes", "Diffusion of Mo along the Σ9 (114)[1-10] symmetric tilt boundary of metals, in which the host changes"], "method": "Plane-wave PAW r²SCAN, at a cutoff of 450 eV, with no spin–orbit coupling, zero-point energy, tunnelling or entropy. The periodic cell has 136 sites and one defect, 9.0 Å from its images. Its size is fixed, as are the atoms at its second boundary, 13.0 Å away. The perfect crystal's cell has 128 sites, and meshes that are about as dense. A learned potential proposed the defect's forms and the hops between them, some of several atoms at once, within about 4.5 Å of the boundary. An optimiser of ours then relaxed on r²SCAN's forces the forms that might be lowest, and the forms and saddles of the lowest routes, aiming at 0.03 eV/Å, on 4 k-points and with a Gaussian smearing of 0.25 eV. Those runs had no spin. It passed by those of the host's hops that the potential, corrected by the case's DFT results, put about 0.3 eV or more under their route's top. Hops in which atoms pass from site to site in a ring round the cell were left out. Each relaxed hop was traced from end to end, in steps that move no atom by more than about 1 Å, so a short one may have no points but its ends and its top. No frequencies were calculated. Each energy is a single point on 24 k-points, with a search for lower electronic states, extrapolated from a smearing of 0.15 eV. There the program solves a few k-points and interpolates to the rest, and the search's trials take a coarser mesh. The other methods are such single points on r²SCAN's deciding structures, on 24 k-points, scaled to their own volume of W: PBEsol (330 eV, lengths × 0.9952) and RPBE (330 eV, lengths × 1.0091). Lengths, charges and moments are r²SCAN's. A route is a chain of hops that carries Mo on without end, at least partly along the named direction, and its migration barrier is its highest point over that defect's lowest form. A guest and its vacancy or extra atom travel together, within about half the cell's width, so routes on which they part are left out. Each activation energy counts from the lowest state in its own cell, so where the boundary binds the mover it can have a higher one than the crystal and still carry more. An activation energy adds the cost of forming that defect from the lowest state of Mo in the same cell, with the host's atoms taken from or given to the perfect crystal.", "known_errors": "In random cases without a gap, a second search, twice as hard and on another potential, changed the easiest direction's value by 0.03 eV on average (2% of the mean value), and by over 0.1 eV in 4 of 32, and the other direction's by 0.02 eV on average (1% of the mean value), and by over 0.1 eV in 3 of 32. In tests, mostly of metals' grain boundaries, a new search in a cell of about twice the area changed the easiest direction's value by 0.15 eV on average (8% of the mean value), and by over 0.1 eV in 7 of 12, and the other direction's by 0.13 eV on average (6% of the mean value), and by over 0.1 eV in 3 of 11. One ordered boundary or interface at 0 K isn't a real one, which is more disordered and has many routes.", "lab_check": "This sort missed its lab check, of activation energies in metals. Differences between guests in one metal were off by 0.41 eV, or 148% of their measured size. Differences between metals' self-diffusion were off by 0.50 eV, or 54% of their measured size. Most guests' measurements are of the triple product, which includes segregation, and were compared with the route's top over the guest in the perfect crystal. The median of three of our higher-energy boundaries stood for a polycrystal. Each was taken in its easiest direction, though a real polycrystal needs the harder ones too.", "clean_boundary": {"method": "r²SCAN", "crystal": "bcc", "sigma": 9, "disorientation_deg": 38.94, "energy_J_m2": 2.654, "excess_volume_A": 0.35, "work_of_separation_J_m2": 5.47, "roomiest_hole_radius_A": 2.22, "roomiest_hole_radius_in_the_bulk_A": 1.77, "repeat_in_coincidence_cells": 1, "found_by": "A search of 4,197 trials on interatomic potentials, ranked by the learned PET-MAD, varied the grains' slide, the boundary's number of atoms and its repeat, at the crystal's composition. r²SCAN relaxed the lowest candidates, and this is the lowest of those that ended soundly, or the simplest that ties with it."}, "in_the_perfect_crystal": [{"defect": "Mo on a site", "searched": {"PET-MAD": {"starts": 5, "forms": 1}, "r²SCAN": {"forms": 1}}, "forms": [{"form": "A", "Mo": {"neighbours_A": {"W": [2.74, 2.74, 2.74, 2.74, 2.74, 2.74, 2.74, 2.74, 3.17, 3.17, 3.17, 3.17, 3.17, 3.17]}, "next_atom_beyond_those_A": 4.48, "Voronoi_volume_A3": 15.9, "from_the_nearest_W_site_A": 0.0, "Bader_charge_e": 0.17}, "over_the_lowest_form_eV": {"r²SCAN": 0.0}}], "lowest_form_over_the_lowest_state_of_Mo_here_eV": {"r²SCAN": 0.0, "PBEsol": 0.0, "RPBE": 0.0}}, {"defect": "Mo in place of W, with one W vacancy", "searched": {"PET-MAD": {"starts": 25, "forms": 5, "paths": 17}, "r²SCAN": {"forms": 5, "paths": 2, "further_tops_looked_at": 2}}, "forms": [{"form": "A", "Mo": {"neighbours_A": {"W": [2.72, 2.72, 2.72, 2.74, 2.74, 2.74, 2.75, 3.14, 3.14, 3.15, 3.18, 3.18, 3.19]}, "next_atom_beyond_those_A": 4.44, "Voronoi_volume_A3": 17.4, "from_the_nearest_W_site_A": 0.02, "Bader_charge_e": 0.22}, "emptiest_W_site_before_it_was_emptied": {"neighbours_A": {"W": [2.74, 2.74, 2.74, 2.74, 2.74, 2.74, 2.74, 2.74, 3.17, 3.17, 3.17, 3.17, 3.17, 3.17]}, "next_atom_beyond_those_A": 4.48, "Voronoi_volume_A3": 15.9}, "nearest_atom_to_that_site_now_A": 2.71, "Mo_to_that_A": 2.72, "over_the_lowest_form_eV": {"r²SCAN": 0.0}}, {"form": "B", "Mo": {"neighbours_A": {"W": [2.74, 2.74, 2.74, 2.75, 2.75, 2.75, 2.75, 2.76, 3.16, 3.16, 3.16, 3.18, 3.18, 3.18]}, "next_atom_beyond_those_A": 4.47, "Voronoi_volume_A3": 15.9, "from_the_nearest_W_site_A": 0.02, "Bader_charge_e": 0.17}, "emptiest_W_site_before_it_was_emptied": {"neighbours_A": {"W": [2.74, 2.74, 2.74, 2.74, 2.74, 2.74, 2.74, 2.74, 3.17, 3.17, 3.17, 3.17, 3.17, 3.17]}, "next_atom_beyond_those_A": 4.48, "Voronoi_volume_A3": 15.9}, "nearest_atom_to_that_site_now_A": 2.72, "Mo_to_that_A": 5.47, "over_the_lowest_form_eV": {"r²SCAN": 0.02}}, {"form": "C", "Mo": {"neighbours_A": {"W": [2.74, 2.74, 2.74, 2.74, 2.74, 2.74, 2.74, 2.75, 3.16, 3.16, 3.16, 3.17, 3.17, 3.18]}, "next_atom_beyond_those_A": 4.47, "Voronoi_volume_A3": 15.9, "from_the_nearest_W_site_A": 0.01, "Bader_charge_e": 0.18}, "emptiest_W_site_before_it_was_emptied": {"neighbours_A": {"W": [2.74, 2.74, 2.74, 2.74, 2.74, 2.74, 2.74, 2.74, 3.17, 3.17, 3.17, 3.17, 3.17, 3.17]}, "next_atom_beyond_those_A": 4.48, "Voronoi_volume_A3": 15.9}, "nearest_atom_to_that_site_now_A": 2.72, "Mo_to_that_A": 4.47, "over_the_lowest_form_eV": {"r²SCAN": 0.03}}, {"form": "D", "Mo": {"neighbours_A": {"W": [2.72, 2.72, 2.72, 2.72, 2.76, 2.76, 2.76, 2.76, 3.16, 3.16, 3.16, 3.16, 3.2]}, "next_atom_beyond_those_A": 4.44, "Voronoi_volume_A3": 16.1, "from_the_nearest_W_site_A": 0.03, "Bader_charge_e": 0.07}, "emptiest_W_site_before_it_was_emptied": {"neighbours_A": {"W": [2.74, 2.74, 2.74, 2.74, 2.74, 2.74, 2.74, 2.74, 3.17, 3.17, 3.17, 3.17, 3.17, 3.17]}, "next_atom_beyond_those_A": 4.48, "Voronoi_volume_A3": 15.9}, "nearest_atom_to_that_site_now_A": 2.71, "Mo_to_that_A": 3.14, "over_the_lowest_form_eV": {"r²SCAN": 0.05}}], "lowest_form_over_the_lowest_state_of_Mo_here_eV": {"r²SCAN": 3.53, "PBEsol": 3.36, "RPBE": 3.16}, "main_hops": [{"hop": 1, "between_forms": ["A", "A"], "atoms_that_move_A": [["Mo", 2.7]], "Mo_at_the_top": {"neighbours_A": {"W": [2.66, 2.66, 2.67, 2.7, 2.7, 2.71]}, "next_atom_beyond_those_A": 3.24, "Voronoi_volume_A3": 19.5, "Bader_charge_e": 0.26}, "top_over_its_two_ends_eV": {"r²SCAN": [1.67, 1.67]}, "top_over_the_lowest_form_eV": {"r²SCAN": 1.67}}, {"hop": 2, "between_forms": ["A", "C"], "atoms_that_move_A": [["W", 2.69]], "W_at_the_top": {"neighbours_A": {"W": [2.67, 2.67, 2.67, 2.68, 2.68, 2.68]}, "next_atom_beyond_those_A": 3.37, "Voronoi_volume_A3": 19.6, "Bader_charge_e": 0.11}, "top_over_its_two_ends_eV": {"r²SCAN": [1.89, 1.86]}, "top_over_the_lowest_form_eV": {"r²SCAN": 1.89}}], "lowest_route_in_any_direction": {"hops_in_a_repeat": 7, "repeat_A": 2.74, "highest_hop": 2, "migration_barrier_eV": {"r²SCAN": 1.89, "PBEsol": 1.73, "RPBE": 1.67}}}, {"defect": "Mo as an interstitial, or on a site beside an interstitial W atom", "not_calculated": "The learned potential put this defect's forms, and any routes that it found, over 1 eV above another's."}], "at_the_boundary": [{"defect": "Mo on a site", "searched": {"PET-MAD": {"starts": 28, "forms": 14}, "r²SCAN": {"forms": 5}}, "forms": [{"form": "A", "Mo": {"height_A": 0.37, "neighbours_A": {"W": [2.66, 2.84, 2.88, 2.88, 2.96, 3.09, 3.09, 3.19, 3.27, 3.27, 3.33, 3.33, 3.4, 3.41, 3.46, 3.47]}, "next_atom_beyond_those_A": 3.99, "Voronoi_volume_A3": 19.9, "from_the_nearest_W_site_A": 0.02, "Bader_charge_e": 0.41}, "over_the_lowest_form_eV": {"r²SCAN": 0.0}}, {"form": "B", "Mo": {"height_A": 2.02, "neighbours_A": {"W": [2.58, 2.67, 2.68, 2.72, 2.72, 2.79, 3.11, 3.11, 3.15, 3.21, 3.21, 3.33, 3.34]}, "next_atom_beyond_those_A": 4.14, "Voronoi_volume_A3": 17.3, "from_the_nearest_W_site_A": 0.0, "Bader_charge_e": 0.16}, "over_the_lowest_form_eV": {"r²SCAN": 0.07}}, {"form": "C", "Mo": {"height_A": 1.3, "neighbours_A": {"W": [2.67, 2.68, 2.69, 2.69, 2.69, 2.69, 2.75, 3.11, 3.17, 3.21, 3.21, 3.46, 3.46]}, "next_atom_beyond_those_A": 4.24, "Voronoi_volume_A3": 16.8, "from_the_nearest_W_site_A": 0.0, "Bader_charge_e": 0.07}, "over_the_lowest_form_eV": {"r²SCAN": 0.09}}], "lowest_form_over_the_lowest_state_of_Mo_here_eV": {"r²SCAN": 0.0, "PBEsol": 0.0, "RPBE": 0.0}}, {"defect": "Mo in place of W, with one W vacancy", "searched": {"PET-MAD": {"starts": 282, "forms": 292, "paths": 404}, "r²SCAN": {"forms": 23, "paths": 12, "further_tops_looked_at": 4}}, "forms": [{"form": "A", "Mo": {"height_A": 1.07, "neighbours_A": {"W": [2.7, 2.79, 2.8, 2.82, 2.86, 2.86, 3.06, 3.13, 3.13, 3.31]}, "next_atom_beyond_those_A": 3.6, "Voronoi_volume_A3": 20.0, "from_the_nearest_W_site_A": 1.46, "Bader_charge_e": 0.24}, "emptiest_W_site_before_it_was_emptied": {"height_A": 1.31, "neighbours_A": {"W": [2.68, 2.68, 2.69, 2.69, 2.69, 2.69, 2.76, 3.11, 3.17, 3.2, 3.2, 3.46, 3.46]}, "next_atom_beyond_those_A": 4.25, "Voronoi_volume_A3": 16.9}, "nearest_atom_to_that_site_now_A": 1.5, "Mo_to_that_A": 1.5, "over_the_lowest_form_eV": {"r²SCAN": 0.0}}, {"form": "B", "Mo": {"height_A": 0.35, "neighbours_A": {"W": [2.66, 2.8, 2.82, 2.82, 2.92, 2.94, 3.03, 3.09, 3.18, 3.21, 3.23, 3.28, 3.33, 3.38, 3.42]}, "next_atom_beyond_those_A": 3.91, "Voronoi_volume_A3": 18.6, "from_the_nearest_W_site_A": 0.1, "Bader_charge_e": 0.35}, "emptiest_W_site_before_it_was_emptied": {"height_A": 1.31, "neighbours_A": {"W": [2.68, 2.68, 2.69, 2.69, 2.69, 2.69, 2.76, 3.11, 3.17, 3.2, 3.2, 3.46, 3.46]}, "next_atom_beyond_those_A": 4.25, "Voronoi_volume_A3": 16.9}, "nearest_atom_to_that_site_now_A": 1.48, "Mo_to_that_A": 3.52, "host_atoms_well_off_their_sites": 1, "over_the_lowest_form_eV": {"r²SCAN": 0.03}}, {"form": "C", "Mo": {"height_A": 2.0, "neighbours_A": {"W": [2.58, 2.65, 2.69, 2.75, 2.75, 2.81, 3.1, 3.1, 3.13, 3.18, 3.18, 3.25, 3.25]}, "next_atom_beyond_those_A": 4.11, "Voronoi_volume_A3": 17.2, "from_the_nearest_W_site_A": 0.03, "Bader_charge_e": 0.17}, "emptiest_W_site_before_it_was_emptied": {"height_A": 1.31, "neighbours_A": {"W": [2.68, 2.68, 2.69, 2.69, 2.69, 2.69, 2.76, 3.11, 3.17, 3.2, 3.2, 3.46, 3.46]}, "next_atom_beyond_those_A": 4.25, "Voronoi_volume_A3": 16.9}, "nearest_atom_to_that_site_now_A": 1.49, "Mo_to_that_A": 5.21, "host_atoms_well_off_their_sites": 1, "over_the_lowest_form_eV": {"r²SCAN": 0.06}}, {"form": "D", "Mo": {"height_A": 1.25, "neighbours_A": {"W": [2.63, 2.66, 2.66, 2.66, 2.67, 2.71]}, "next_atom_beyond_those_A": 3.07, "Voronoi_volume_A3": 17.3, "from_the_nearest_W_site_A": 0.06, "Bader_charge_e": 0.04}, "emptiest_W_site_before_it_was_emptied": {"height_A": 0.05, "neighbours_A": {"W": [2.59, 2.63, 2.68, 2.69, 2.69, 2.69, 2.69, 2.98, 3.01, 3.08, 3.08]}, "next_atom_beyond_those_A": 4.28, "Voronoi_volume_A3": 15.6}, "nearest_atom_to_that_site_now_A": 2.26, "Mo_to_that_A": 2.67, "over_the_lowest_form_eV": {"r²SCAN": 0.16}}, {"form": "E", "Mo": {"height_A": 0.06, "neighbours_A": {"W": [2.55, 2.58, 2.67, 2.67, 2.69, 2.71, 2.76, 2.97, 2.97, 3.06, 3.11]}, "next_atom_beyond_those_A": 4.24, "Voronoi_volume_A3": 15.4, "from_the_nearest_W_site_A": 0.03, "Bader_charge_e": -0.1}, "emptiest_W_site_before_it_was_emptied": {"height_A": 0.05, "neighbours_A": {"W": [2.59, 2.63, 2.68, 2.69, 2.69, 2.69, 2.69, 2.98, 3.01, 3.08, 3.08]}, "next_atom_beyond_those_A": 4.28, "Voronoi_volume_A3": 15.6}, "nearest_atom_to_that_site_now_A": 2.26, "Mo_to_that_A": 5.22, "over_the_lowest_form_eV": {"r²SCAN": 0.23}}, {"form": "F", "Mo": {"height_A": 0.09, "neighbours_A": {"W": [2.57, 2.59, 2.65, 2.68, 2.71, 2.77, 2.85, 3.02, 3.07, 3.21]}, "next_atom_beyond_those_A": 4.0, "Voronoi_volume_A3": 17.3, "from_the_nearest_W_site_A": 0.22, "Bader_charge_e": -0.09}, "emptiest_W_site_before_it_was_emptied": {"height_A": 1.31, "neighbours_A": {"W": [2.68, 2.68, 2.69, 2.69, 2.69, 2.69, 2.76, 3.11, 3.17, 3.2, 3.2, 3.46, 3.46]}, "next_atom_beyond_those_A": 4.25, "Voronoi_volume_A3": 16.9}, "nearest_atom_to_that_site_now_A": 2.44, "Mo_to_that_A": 2.48, "over_the_lowest_form_eV": {"r²SCAN": 0.62}}, {"form": "G", "Mo": {"height_A": 0.04, "neighbours_A": {"W": [2.57, 2.6, 2.67, 2.67, 2.69, 2.69, 2.72, 2.92, 3.01, 3.07, 3.07]}, "next_atom_beyond_those_A": 4.25, "Voronoi_volume_A3": 15.3, "from_the_nearest_W_site_A": 0.01, "Bader_charge_e": -0.09}, "emptiest_W_site_before_it_was_emptied": {"height_A": 1.31, "neighbours_A": {"W": [2.68, 2.68, 2.69, 2.69, 2.69, 2.69, 2.76, 3.11, 3.17, 3.2, 3.2, 3.46, 3.46]}, "next_atom_beyond_those_A": 4.25, "Voronoi_volume_A3": 16.9}, "nearest_atom_to_that_site_now_A": 2.45, "Mo_to_that_A": 4.34, "over_the_lowest_form_eV": {"r²SCAN": 0.69}}], "lowest_form_over_the_lowest_state_of_Mo_here_eV": {"r²SCAN": 2.18, "PBEsol": 2.08, "RPBE": 2.01}, "main_hops": [{"hop": 1, "between_forms": ["D", "F"], "atoms_that_move_A": [["Mo", 2.46]], "Mo_at_the_top": {"height_A": 0.61, "neighbours_A": {"W": [2.42, 2.51, 2.63, 2.65]}, "next_atom_beyond_those_A": 2.94, "Voronoi_volume_A3": 18.8, "Bader_charge_e": -0.01}, "top_over_its_two_ends_eV": {"r²SCAN": [1.55, 1.09]}, "top_over_the_lowest_form_eV": {"r²SCAN": 1.71}}, {"hop": 2, "between_forms": ["one that isn't listed", "one that isn't listed"], "atoms_that_move_A": [["W", 2.46]], "W_at_the_top": {"height_A": 0.63, "neighbours_A": {"W": [2.45, 2.52, 2.63, 2.66, 2.92, 3.06]}, "next_atom_beyond_those_A": 3.26, "Voronoi_volume_A3": 18.8, "Bader_charge_e": -0.14}, "top_over_the_lowest_form_eV": {"r²SCAN": 1.93}}, {"hop": 3, "between_forms": ["one that isn't listed", "F"], "atoms_that_move_A": [["W", 2.46]], "W_at_the_top": {"height_A": 0.64, "neighbours_A": {"W": [2.45, 2.52, 2.64, 2.67, 2.92, 3.05]}, "next_atom_beyond_those_A": 3.25, "Voronoi_volume_A3": 18.8, "Bader_charge_e": -0.15}, "top_over_the_lowest_form_eV": {"r²SCAN": 1.96}}, {"hop": 4, "between_forms": ["E", "one that isn't listed"], "atoms_that_move_A": [["W", 2.49], ["W", 1.46]], "W_at_the_top": {"height_A": 0.63, "neighbours_A": {"W": [2.45, 2.52, 2.64, 2.66, 2.91, 3.05]}, "next_atom_beyond_those_A": 3.26, "Voronoi_volume_A3": 18.8, "Bader_charge_e": -0.13}, "top_over_the_lowest_form_eV": {"r²SCAN": 2.01}}, {"hop": 5, "between_forms": ["E", "G"], "atoms_that_move_A": [["W", 2.46]], "W_at_the_top": {"height_A": 0.63, "neighbours_A": {"W": [2.44, 2.52, 2.64, 2.67, 2.91, 3.06]}, "next_atom_beyond_those_A": 3.26, "Voronoi_volume_A3": 18.8, "Bader_charge_e": -0.14}, "top_over_its_two_ends_eV": {"r²SCAN": [1.8, 1.34]}, "top_over_the_lowest_form_eV": {"r²SCAN": 2.02}}], "lowest_route_along_[1-10]": {"hops_in_a_repeat": 23, "repeat_A": {"[1-10]": 2.24, "[22-1]": 4.75}, "highest_hop": 5, "migration_barrier_eV": {"r²SCAN": 2.02, "PBEsol": 1.89, "RPBE": 1.89}}, "lowest_route_along_[22-1]": {"hops_in_a_repeat": 23, "repeat_A": {"[1-10]": 2.24, "[22-1]": 4.75}, "highest_hop": 5, "migration_barrier_eV": {"r²SCAN": 2.02, "PBEsol": 1.89, "RPBE": 1.89}}}, {"defect": "Mo as an interstitial, or on a site beside an interstitial W atom", "searched": {"PET-MAD": {"starts": 184, "forms": 78, "paths": 746}, "r²SCAN": {"forms": 22, "paths": 14, "further_tops_looked_at": 41}}, "forms": [{"form": "A", "Mo": {"height_A": 0.03, "neighbours_A": {"W": [2.42, 2.56, 2.58, 2.59, 2.69, 2.73, 2.77]}, "next_atom_beyond_those_A": 3.27, "Voronoi_volume_A3": 16.1, "from_the_nearest_W_site_A": 1.27, "Bader_charge_e": 0.09}, "host_atoms_well_off_their_sites": 1, "over_the_lowest_form_eV": {"r²SCAN": 0.0}}, {"form": "B", "Mo": {"height_A": 0.12, "neighbours_A": {"W": [2.42, 2.54, 2.59, 2.6, 2.71, 2.72, 2.77]}, "next_atom_beyond_those_A": 3.26, "Voronoi_volume_A3": 16.1, "from_the_nearest_W_site_A": 1.25, "Bader_charge_e": 0.09}, "host_atoms_well_off_their_sites": 1, "over_the_lowest_form_eV": {"r²SCAN": 0.06}}, {"form": "C", "Mo": {"height_A": 0.59, "neighbours_A": {"W": [2.39, 2.48, 2.55, 2.7, 2.7, 2.82, 2.94, 2.99, 2.99]}, "next_atom_beyond_those_A": 3.19, "Voronoi_volume_A3": 15.6, "from_the_nearest_W_site_A": 1.6, "Bader_charge_e": -0.06}, "host_atoms_well_off_their_sites": 2, "over_the_lowest_form_eV": {"r²SCAN": 0.21}}, {"form": "D", "Mo": {"height_A": 1.09, "neighbours_A": {"W": [2.28, 2.52, 2.57, 2.6, 2.65, 2.7, 2.93]}, "next_atom_beyond_those_A": 3.14, "Voronoi_volume_A3": 15.3, "from_the_nearest_W_site_A": 1.46, "Bader_charge_e": -0.01}, "host_atoms_well_off_their_sites": 1, "over_the_lowest_form_eV": {"r²SCAN": 0.78}}, {"form": "E", "Mo": {"height_A": 1.49, "neighbours_A": {"W": [2.66, 2.69, 2.69, 2.7, 2.7, 2.72, 2.77, 2.82, 3.11, 3.24, 3.24, 3.27, 3.27]}, "next_atom_beyond_those_A": 3.53, "Voronoi_volume_A3": 16.1, "from_the_nearest_W_site_A": 0.05, "Bader_charge_e": 0.1}, "W_atom_farthest_off_a_site": {"height_A": 1.11, "neighbours_A": {"W": [2.33, 2.54, 2.58, 2.58, 2.64, 2.68]}, "next_atom_beyond_those_A": 2.98, "Voronoi_volume_A3": 15.5, "from_the_nearest_W_site_A": 1.48}, "Mo_to_that_A": 3.53, "host_atoms_well_off_their_sites": 2, "over_the_lowest_form_eV": {"r²SCAN": 0.94}}], "lowest_form_over_the_lowest_state_of_Mo_here_eV": {"r²SCAN": 1.9, "PBEsol": 1.77, "RPBE": 1.68}, "main_hops": [{"hop": 1, "between_forms": ["D", "one that isn't listed"], "atoms_that_move_A": [["W", 0.51]], "W_at_the_top": {"height_A": 0.11, "neighbours_A": {"W": [2.7, 2.98, 2.98, 3.0, 3.04, 3.08, 3.09, 3.14, 3.17, 3.22, 3.22, 3.29, 3.37, 3.43, 3.45, 3.54]}, "next_atom_beyond_those_A": 3.89, "Voronoi_volume_A3": 20.2, "Bader_charge_e": 0.3}, "top": "Its higher end, as no barrier was found between the two.", "top_over_the_lowest_form_eV": {"r²SCAN": 0.78}}, {"hop": 2, "between_forms": ["D", "A"], "atoms_that_move_A": [["Mo", 1.7], ["W", 1.66]], "Mo_at_the_top": {"height_A": 0.88, "neighbours_A": {"W": [2.26, 2.38, 2.61, 2.82, 2.82, 2.83]}, "next_atom_beyond_those_A": 2.9, "Voronoi_volume_A3": 15.9, "Bader_charge_e": 0.04}, "top_over_its_two_ends_eV": {"r²SCAN": [0.07, 0.85]}, "top_over_the_lowest_form_eV": {"r²SCAN": 0.85}}, {"hop": 3, "between_forms": ["one that isn't listed", "one that isn't listed"], "atoms_that_move_A": [["W", 1.48], ["Mo", 1.46]], "Mo_at_the_top": {"height_A": 1.32, "neighbours_A": {"W": [2.38, 2.5, 2.58, 2.59, 2.6, 2.74, 2.86, 2.87]}, "next_atom_beyond_those_A": 3.22, "Voronoi_volume_A3": 15.5, "Bader_charge_e": -0.07}, "top_over_the_lowest_form_eV": {"r²SCAN": 1.45}}, {"hop": 4, "between_forms": ["E", "one that isn't listed"], "atoms_that_move_A": [["W", 1.39], ["W", 1.28]], "W_at_the_top": {"height_A": 1.08, "neighbours_A": {"W": [2.47, 2.59, 2.73, 2.74, 2.85, 2.85, 3.07, 3.07, 3.2, 3.28], "Mo": [2.73]}, "next_atom_beyond_those_A": 3.66, "Voronoi_volume_A3": 16.6, "Bader_charge_e": -0.15}, "top_over_the_lowest_form_eV": {"r²SCAN": 1.5}}, {"hop": 5, "between_forms": ["C", "E"], "atoms_that_move_A": [["W", 1.66], ["Mo", 1.64]], "Mo_at_the_top": {"height_A": 1.23, "neighbours_A": {"W": [2.43, 2.59, 2.72, 2.73, 2.73, 2.85, 2.85, 3.08, 3.09]}, "next_atom_beyond_those_A": 3.2, "Voronoi_volume_A3": 16.6, "Bader_charge_e": -0.02}, "top_over_its_two_ends_eV": {"r²SCAN": [1.34, 0.6]}, "top_over_the_lowest_form_eV": {"r²SCAN": 1.55}}], "lowest_route_along_[1-10]": {"hops_in_a_repeat": 6, "repeat_A": {"[1-10]": 4.48, "[22-1]": 0.0}, "highest_hop": 2, "migration_barrier_eV": {"r²SCAN": 0.85, "PBEsol": 0.91, "RPBE": 0.94}}, "lowest_route_along_[22-1]": {"hops_in_a_repeat": 6, "repeat_A": {"[1-10]": 2.24, "[22-1]": 4.75}, "highest_hop": 5, "migration_barrier_eV": {"r²SCAN": 1.55, "PBEsol": 1.52, "RPBE": 1.57}}}], "result": {"in the perfect crystal": {"carried_in_r²SCAN_by": "Mo in place of W, with one W vacancy", "activation_energy_eV": {"r²SCAN": 5.43, "PBEsol": 5.1, "RPBE": 4.82}}, "along [1-10]": {"carried_in_r²SCAN_by": "Mo as an interstitial, or on a site beside an interstitial W atom", "activation_energy_eV": {"r²SCAN": 2.75, "PBEsol": 2.67, "RPBE": 2.62}}, "along [22-1]": {"carried_in_r²SCAN_by": "Mo as an interstitial, or on a site beside an interstitial W atom", "activation_energy_eV": {"r²SCAN": 3.45, "PBEsol": 3.29, "RPBE": 3.25}}, "segregation_energy_eV_negative_if_bound": {"r²SCAN": -0.2, "PBEsol": -0.16, "RPBE": -0.18}, "easiest_top_over_the_lowest_state_in_the_perfect_crystal_eV": {"r²SCAN": 2.55, "PBEsol": 2.52, "RPBE": 2.45}, "easiest_direction_less_the_perfect_crystal_eV": {"r²SCAN": -2.67, "PBEsol": -2.43, "RPBE": -2.2}, "agreement": "The methods agree on the sign. In r²SCAN, PBEsol and RPBE the activation energy is lower along the boundary. They span 0.47 eV, or 18% of the largest.", "with_the_segregation_energy_counted": {"about": "That difference plus the segregation energy is the change in the activation energy of the flux of Mo, while it's dilute and in equilibrium with the perfect crystal. A strongly bound one soon fills its sites, and then gains less.", "easiest_direction_less_the_perfect_crystal_eV": {"r²SCAN": -2.87, "PBEsol": -2.58, "RPBE": -2.38}, "agreement": "The methods agree on the sign. In r²SCAN, PBEsol and RPBE that flux has a lower activation energy along the boundary. They span 0.49 eV, or 17% of the largest."}, "log10_rates": {"about": "The common logarithm of (kT/h) exp(−E/kT), per second, with that activation energy as E. The prefactor is assumed, and entropies and correlation are left out, so it may be off by a few powers of ten.", "at_100_C": {"easiest direction": {"r²SCAN": -24.3, "PBEsol": -23.2, "RPBE": -22.5, "spread": 1.8}, "perfect crystal": {"r²SCAN": -60.4, "PBEsol": -56.0, "RPBE": -52.2, "spread": 8.2}}, "at_400_C": {"easiest direction": {"r²SCAN": -7.4, "PBEsol": -6.8, "RPBE": -6.5, "spread": 0.9}, "perfect crystal": {"r²SCAN": -27.5, "PBEsol": -25.0, "RPBE": -22.9, "spread": 4.6}}}}, "structures": {"of": "Mo as an interstitial, or on a site beside an interstitial W atom, at the boundary, relaxed in r²SCAN", "cell_A": [[8.9633, 0.0, 0.0], [0.0, 9.507, 0.0], [0.0, 0.0, 26.0919]], "boundary_at_z_A": 13.05, "symbols": "W W W W W W W W W W W W W W W W W W W W W W W W W W W W W W W W W W W W W W W W W W W W W W W W W W W W W W W W W W W W W W W W W W W W W W W W W W W W W W W W W W W W W W W W W W W W W W W W W W W W W W W W W W W W W W W W W W W W W W W W W W W W W W W W W W W W W W W W Mo", "lowest_form_A": [[-1.12, 2.42, 0.05], [1.12, 4.51, 0.35], [1.12, 1.89, 1.45], [1.12, 1.8, 24.79], [3.36, 2.42, 0.05], [5.6, 4.51, 0.35], [5.6, 1.89, 1.45], [5.6, 1.8, 24.79], [1.12, 7.17, 0.05], [3.36, 9.26, 0.35], [3.36, 6.64, 1.45], [3.36, 6.55, 24.79], [5.6, 7.17, 0.05], [7.84, 9.26, 0.35], [7.84, 6.64, 1.45], [7.84, 6.55, 24.79], [-1.12, 4.04, 2.1], [3.36, 1.34, 2.85], [1.12, 3.48, 3.59], [1.12, 0.81, 4.35], [-1.12, 2.94, 5.06], [3.36, 0.29, 5.82], [1.12, 2.41, 6.57], [-1.11, 4.51, 7.31], [3.36, 1.89, 8.02], [1.12, 4.0, 8.79], [1.12, 1.34, 9.56], [-1.12, 3.49, 10.31], [3.49, 0.81, 10.9], [1.12, 2.92, 11.73], [3.43, 2.46, 13.11], [1.12, 2.83, 14.51], [3.47, 0.78, 15.31], [-1.12, 3.43, 15.95], [1.12, 1.29, 16.7], [1.12, 3.94, 17.44], [3.36, 1.83, 18.21], [-1.12, 4.46, 18.93], [1.12, 2.35, 19.68], [3.36, 0.24, 20.43], [-1.12, 2.87, 21.16], [1.12, 0.74, 21.89], [1.12, 3.4, 22.66], [3.36, 1.26, 23.42], [-1.12, 3.98, 24.09], [3.36, 4.04, 2.1], [7.84, 1.34, 2.85], [5.6, 3.48, 3.58], [5.6, 0.81, 4.34], [3.36, 2.94, 5.06], [7.85, 0.29, 5.82], [5.6, 2.41, 6.55], [3.36, 4.51, 7.31], [7.85, 1.89, 8.02], [5.6, 4.01, 8.76], [5.6, 1.37, 9.49], [3.36, 3.48, 10.31], [7.72, 0.82, 10.9], [5.6, 2.98, 11.68], [7.78, 2.46, 13.11], [5.6, 0.23, 13.38], [5.6, 2.94, 14.53], [7.74, 0.78, 15.32], [3.36, 3.43, 15.95], [5.6, 1.31, 16.74], [5.6, 3.95, 17.46], [7.85, 1.83, 18.21], [3.36, 4.46, 18.93], [5.6, 2.35, 19.69], [7.84, 0.24, 20.43], [3.36, 2.87, 21.16], [5.6, 0.74, 21.89], [5.6, 3.41, 22.66], [7.84, 1.27, 23.42], [3.36, 3.98, 24.09], [1.12, 8.79, 2.11], [5.6, 6.1, 2.85], [3.36, 8.23, 3.59], [3.36, 5.57, 4.35], [1.12, 7.69, 5.07], [5.6, 5.05, 5.81], [3.36, 7.16, 6.56], [1.12, 9.27, 7.32], [5.6, 6.63, 8.03], [3.36, 8.74, 8.78], [3.35, 6.08, 9.52], [1.12, 8.23, 10.36], [5.6, 5.51, 10.98], [3.41, 7.58, 11.68], [5.6, 7.06, 13.1], [3.35, 5.06, 13.48], [3.41, 7.59, 14.56], [5.6, 5.48, 15.23], [1.12, 8.2, 15.89], [3.36, 6.03, 16.7], [3.36, 8.68, 17.47], [5.6, 6.57, 18.19], [1.12, 9.21, 18.92], [3.36, 7.1, 19.68], [5.6, 4.99, 20.42], [1.12, 7.62, 21.15], [3.36, 5.5, 21.89], [3.36, 8.16, 22.65], [5.6, 6.02, 23.41], [1.12, 8.73, 24.08], [5.6, 8.79, 2.1], [10.08, 6.1, 2.85], [7.84, 8.23, 3.59], [7.84, 5.57, 4.35], [5.6, 7.69, 5.07], [10.08, 5.05, 5.82], [7.85, 7.16, 6.56], [5.6, 9.26, 7.29], [10.08, 6.64, 8.06], [7.84, 8.74, 8.78], [7.85, 6.08, 9.53], [5.6, 8.22, 10.28], [10.08, 5.52, 11.02], [7.8, 7.59, 11.68], [10.09, 7.14, 13.1], [7.85, 5.06, 13.47], [7.8, 7.6, 14.56], [10.08, 5.48, 15.18], [5.6, 8.17, 15.96], [7.85, 6.03, 16.7], [7.84, 8.68, 17.47], [10.08, 6.58, 18.16], [5.6, 9.21, 18.94], [7.85, 7.1, 19.68], [10.08, 4.99, 20.41], [5.6, 7.62, 21.16], [7.84, 5.5, 21.89], [7.84, 8.16, 22.65], [10.08, 6.02, 23.41], [5.6, 8.73, 24.08], [-0.07, 0.12, 13.1], [2.35, 0.12, 13.08]], "top_of_the_easiest_route_A": [[-1.12, 2.42, 0.05], [1.12, 4.51, 0.35], [1.12, 1.89, 1.45], [1.12, 1.8, 24.79], [3.36, 2.42, 0.05], [5.6, 4.51, 0.35], [5.6, 1.89, 1.45], [5.6, 1.8, 24.79], [1.12, 7.17, 0.05], [3.36, 9.26, 0.35], [3.36, 6.64, 1.45], [3.36, 6.55, 24.79], [5.6, 7.17, 0.05], [7.84, 9.26, 0.35], [7.84, 6.64, 1.45], [7.84, 6.55, 24.79], [-1.14, 4.04, 2.1], [3.34, 1.35, 2.84], [1.09, 3.48, 3.58], [1.08, 0.82, 4.34], [-1.17, 2.95, 5.06], [3.31, 0.31, 5.81], [1.06, 2.42, 6.55], [-1.2, 4.53, 7.29], [3.3, 1.88, 8.02], [1.02, 4.0, 8.74], [1.04, 1.34, 9.52], [-1.23, 3.48, 10.31], [3.3, 0.82, 11.0], [1.03, 2.86, 11.67], [3.37, 2.38, 13.1], [1.18, 0.29, 13.49], [3.44, 0.71, 15.17], [-1.0, 3.39, 15.95], [1.2, 1.27, 16.68], [1.21, 3.93, 17.46], [3.43, 1.78, 18.2], [-1.03, 4.44, 18.94], [1.18, 2.33, 19.69], [3.42, 0.22, 20.43], [-1.07, 2.85, 21.16], [1.16, 0.73, 21.89], [1.15, 3.4, 22.66], [3.38, 1.26, 23.42], [-1.1, 3.98, 24.09], [3.34, 4.04, 2.1], [7.82, 1.35, 2.85], [5.57, 3.48, 3.58], [5.56, 0.82, 4.34], [3.32, 2.95, 5.06], [7.79, 0.31, 5.81], [5.54, 2.42, 6.56], [3.29, 4.54, 7.29], [7.76, 1.9, 8.04], [5.52, 4.02, 8.78], [5.53, 1.36, 9.55], [3.26, 3.43, 10.2], [7.75, 0.79, 11.0], [5.54, 2.98, 11.74], [7.84, 2.35, 13.09], [5.65, 0.23, 13.44], [5.71, 2.8, 14.56], [7.94, 0.72, 15.2], [3.46, 3.33, 16.07], [5.69, 1.25, 16.71], [5.72, 3.91, 17.5], [7.93, 1.8, 18.18], [3.44, 4.44, 18.95], [5.67, 2.33, 19.69], [7.9, 0.22, 20.42], [3.41, 2.85, 21.17], [5.65, 0.73, 21.9], [5.64, 3.4, 22.66], [7.87, 1.26, 23.42], [3.38, 3.98, 24.09], [1.1, 8.8, 2.1], [5.58, 6.1, 2.85], [3.33, 8.24, 3.58], [3.32, 5.58, 4.34], [1.07, 7.7, 5.06], [5.54, 5.07, 5.81], [3.29, 7.18, 6.55], [1.05, 9.28, 7.3], [5.51, 6.66, 8.03], [3.28, 8.77, 8.78], [3.26, 6.14, 9.5], [1.02, 8.27, 10.3], [5.48, 5.56, 10.99], [3.29, 7.79, 11.73], [5.58, 7.08, 13.12], [3.9, 4.9, 14.1], [3.43, 7.63, 14.53], [5.89, 5.51, 15.35], [1.21, 8.16, 15.94], [3.46, 6.04, 16.76], [3.44, 8.67, 17.45], [5.69, 6.56, 18.21], [1.19, 9.2, 18.92], [3.43, 7.09, 19.7], [5.66, 4.98, 20.43], [1.17, 7.61, 21.16], [3.41, 5.49, 21.9], [3.4, 8.15, 22.66], [5.62, 6.02, 23.42], [1.14, 8.73, 24.09], [5.58, 8.8, 2.1], [10.06, 6.1, 2.85], [7.81, 8.24, 3.58], [7.8, 5.58, 4.34], [5.55, 7.7, 5.07], [10.02, 5.06, 5.81], [7.77, 7.18, 6.55], [5.53, 9.29, 7.31], [9.99, 6.66, 8.03], [7.76, 8.78, 8.78], [7.69, 6.14, 9.5], [5.51, 8.26, 10.32], [9.77, 5.59, 10.87], [7.75, 7.71, 11.72], [10.05, 7.16, 13.08], [7.96, 4.99, 13.44], [7.9, 7.65, 14.5], [10.2, 5.49, 15.2], [5.69, 8.17, 15.96], [7.99, 6.04, 16.72], [7.93, 8.69, 17.45], [10.18, 6.56, 18.19], [5.67, 9.19, 18.93], [7.92, 7.09, 19.69], [10.14, 4.98, 20.43], [5.66, 7.61, 21.16], [7.89, 5.49, 21.89], [7.88, 8.15, 22.66], [10.1, 6.02, 23.42], [5.62, 8.73, 24.09], [1.21, 2.9, 14.5], [2.73, 5.06, 12.17]]}, "run_times": ["search for forms and paths on the learned potential PET-MAD, 26 runs (127 to 137 atoms): 2 to 2,754 s each on 8 vCPUs (AMD EPYC, Intel Xeon).", "search for forms and paths on the learned potential PET-MAD, 2 runs (135 to 137 atoms): 1,458 to 7,441 s each on 16 vCPUs (AMD EPYC).", "force constants on the learned potential PET-MAD, from which DFT's optimiser starts, 29 runs (135 to 137 atoms): 29 to 217 s each on 8 vCPUs (AMD EPYC, Intel Xeon).", "r²SCAN relaxations of forms, paths and saddles in the DFT code, 33 runs (135 to 137 atoms): 11 to 212 s each on one H100.", "r²SCAN single point, with a search for lower electronic states, in the DFT code, 33 runs (127 to 137 atoms): 32 to 53 s each on one H100.", "PBEsol stresses of the perfect crystal, for its lattice, in the DFT code (1 atoms): 4 s on 16 vCPUs (AMD EPYC).", "PBEsol single point, with a search for lower electronic states, in the DFT code, 13 runs (127 to 137 atoms): 14 to 33 s each on one H100.", "RPBE stresses of the perfect crystal, for its lattice, in the DFT code (1 atoms): 5 s on 16 vCPUs (AMD EPYC).", "RPBE single point, with a search for lower electronic states, in the DFT code, 13 runs (127 to 137 atoms): 14 to 32 s each on one H100.", "PBEsol single point, with a search for lower electronic states, in the DFT code, 2 runs (128 to 136 atoms): 88 to 303 s each on 16 vCPUs (AMD EPYC).", "RPBE single point, with a search for lower electronic states, in the DFT code, 2 runs (128 to 136 atoms): 81 to 293 s each on 16 vCPUs (AMD EPYC).", "r²SCAN relaxations of forms, paths and saddles in the DFT code, 7 runs (127 to 128 atoms): 343 to 1,699 s each on 8 vCPUs (AMD EPYC 9755)."]}